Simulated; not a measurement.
{"formula": "Ca6Au3Ge5", "space_group": "Cm", "property": "Bader charges", "method": {"name": "r²SCAN, with Bader's analysis of the density", "program": "our DFT code", "known_error": "In our tests on over 100 crystals, our DFT code's and VASP's mean charges of an element differed by 0.01 e in the median, and by about 0.3 e at most, in perchlorates, where our DFT code's match a calculation with all the electrons."}, "notes": ["Sites are numbered by element in the order of the structure's list, and are given only where an element's atoms differ by 0.05 e or more.", "A Bader charge is not an oxidation state: in a salt it's usually smaller, and in an alloy it also counts how the atoms share the space.", "Our own script averages the atoms' charges, and gives any maximum of the density on a bond between two like atoms of a non-metal or metalloid to those atoms.", "Electrons between the atoms, as in an electride, count as an atom's unless the density has a maximum there.", "The values leave out spin–orbit coupling."], "structure": {"cell": {"a": 10.83, "b": 4.494, "c": 14.344, "beta": 110.14}, "sites": [["Ca", "2a", 0, 0, 0], ["Ca", "2a", 0.0615, 0, 0.5382], ["Ca", "2a", 0.1422, 0, 0.3086], ["Ca", "2a", 0.2058, 0, 0.8476], ["Ca", "2a", 0.3451, 0, 0.1553], ["Ca", "2a", 0.8616, 0, 0.696], ["Au", "2a", 0.3537, 0, 0.5426], ["Au", "2a", 0.4922, 0, 0.3825], ["Au", "2a", 0.8385, 0, 0.3081], ["Ge", "2a", 0.4962, 0, 0.8477], ["Ge", "2a", 0.5742, 0, 0.6975], ["Ge", "2a", 0.6301, 0, 0.1465], ["Ge", "2a", 0.7082, 0, 0.9983], ["Ge", "2a", 0.7453, 0, 0.4665]], "relaxed_in": "r²SCAN", "starting_structure": "a guess, made by putting other elements into another crystal's structure, and relaxing or resizing it with learned potentials"}, "values": {"mean_charges_e": {"Ca": 1.39, "Au": -1.0, "Ge": -1.07}, "charges_of_unlike_sites_e": {"Ca1": 1.36, "Ca2": 1.42, "Ca3": 1.42, "Ca4": 1.36, "Ca5": 1.39, "Ca6": 1.38, "Au1": -1.08, "Au2": -0.89, "Au3": -1.02, "Ge1": -1.32, "Ge2": -1.23, "Ge3": -1.2, "Ge4": -1.3, "Ge5": -0.29}, "mean_basin_volumes_Å3": {"Ca": 14.6, "Au": 27.8, "Ge": 31.3}}, "ground_state": {"method": "r²SCAN", "program": "our DFT code", "energy_above_hull_meV_per_atom": 6, "magnetic_order": "none"}, "run_times": {"this_property": ["Our DFT code, r²SCAN single point with Bader charges (14 atoms, 288 k-points): 31 s on 16 vCPUs (AMD EPYC)."]}}